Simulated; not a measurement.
{"series": "Adsorption of compounds of Mg on hydroxylated α-Al₂O₃(0001), with 15.3 bridging OH per nm²", "what_changes": "the ligands", "about": "These values are gathered from the members' own records, and the series may have further members that aren't given here. A pair of members is compared in the methods that have both. The methods disagree on it if two put it in opposite orders, each by more than any stated margin, and it's otherwise too close to tell if one is within that margin. Signs are counted likewise. A percentage is null where the mean size is within the margin. Agreement between methods doesn't show that they're right.", "quantities": [{"quantity": "adsorption energy, in eV", "methods_and_checks": ["Plane-wave PAW DFT, with one adsorbate in a periodic slab's cell. A learned potential proposed the poses, r²SCAN+rVV10 relaxed the best, and the other functionals took its lowest structure, which they relaxed again on metals and left as it was elsewhere, so another form may be lower in them. Each value is for the lowest structure found in which the adsorbate stays whole, counted from the clean slab and the free adsorbate, and is negative for binding. A member that reacted in every start, or in effect in its lowest structure, is missing. Reactions weren't searched for and no barrier was calculated, so a member with no remark on a lower product may be only metastable too. Members can also differ in their cell, as each one's coverage shows, and unlike surfaces in their slab's thickness and in how fully they're ended."], "members": [{"member": "MgCp2", "note": "0.7 per nm²; Mg bonded to the surface's O at 2.08 Å, with 7 Mg–C bonds much stretched; its class is unchecked against measurements; its own record has a doubt", "r²SCAN+rVV10": -1.16, "rev-vdW-DF2": -1.12, "RPBE-D3": -1.44, "HSE06-D3": -1.44, "ωB97M-V": -1.12}, {"member": "Mg(EtCp)2", "note": "0.7 per nm²; Mg bonded to the surface's O at 2.03 Å, with 8 Mg–C bonds much stretched; its class is unchecked against measurements; its own record has a doubt", "r²SCAN+rVV10": -1.7, "rev-vdW-DF2": -1.61, "RPBE-D3": -2.03, "HSE06-D3": -2.01, "ωB97M-V": -1.73}, {"member": "Mg(iPr-amd)2", "note": "0.7 per nm²; Mg bonded to the surface's O at 2.16 Å, hydrogen-bonded; its class is unchecked against measurements", "r²SCAN+rVV10": -1.65, "rev-vdW-DF2": -1.38, "RPBE-D3": -1.75, "HSE06-D3": -1.79, "ωB97M-V": -1.86}], "agreement": {"margin": 0.05, "all methods": {"on_each_member's_sign": {"agree": 3, "disagree": 0}, "on_each_pair's_order": {"agree": 2, "disagree": 1}}, "rev-vdW-DF2 against r²SCAN+rVV10": {"on_each_member's_sign": {"agree": 3, "disagree": 0}, "on_each_pair's_order": {"agree": 2, "disagree": 0, "too_close_to_tell": 1}, "mean_difference": 0.133, "mean_absolute_difference_as_percent_of_the_mean_size": 8.9, "mean_absolute_difference_in_changes_between_members_as_percent_of_their_mean_size": 42.6}, "RPBE-D3 against r²SCAN+rVV10": {"on_each_member's_sign": {"agree": 3, "disagree": 0}, "on_each_pair's_order": {"agree": 2, "disagree": 0, "too_close_to_tell": 1}, "mean_difference": -0.237, "mean_absolute_difference_as_percent_of_the_mean_size": 15.7, "mean_absolute_difference_in_changes_between_members_as_percent_of_their_mean_size": 42.6}, "HSE06-D3 against r²SCAN+rVV10": {"on_each_member's_sign": {"agree": 3, "disagree": 0}, "on_each_pair's_order": {"agree": 2, "disagree": 0, "too_close_to_tell": 1}, "mean_difference": -0.243, "mean_absolute_difference_as_percent_of_the_mean_size": 16.2, "mean_absolute_difference_in_changes_between_members_as_percent_of_their_mean_size": 31.5}, "ωB97M-V against r²SCAN+rVV10": {"on_each_member's_sign": {"agree": 3, "disagree": 0}, "on_each_pair's_order": {"agree": 2, "disagree": 0, "too_close_to_tell": 1}, "mean_difference": -0.0667, "mean_absolute_difference_as_percent_of_the_mean_size": 6.2, "mean_absolute_difference_in_changes_between_members_as_percent_of_their_mean_size": 46.3}}}]}